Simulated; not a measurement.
{"material": "Cmcm YGe(001) on Fm-3m LaAs(100)", "family": "metals on semiconductors and insulators", "design": {"substrate": "LaAs", "film": "YGe", "fit": 1}, "method": "Our DFT code. r²SCAN+rVV10 with PAW at 480 eV and a dipole correction, on two stoichiometric slabs that meet at one interface, in vacuum. A metal's slab is about 12 Å thick, and another's about 18 to 22 Å, or less in the densest crystals. The learned potential PET-MAD, with D3, thins the strained film, relaxes each slab's far face, and searches the placings of a few stored endings. It moves a magnetic metal, and some other magnets, only as a whole, and those thin as a usual metal does. For up to three pairs of endings, DFT then relaxes up to 6 Å on each side of the interface, with the rest of the film rigid, and the same atoms of each slab alone. The values are those of the pair with the highest work of separation less the cost of its two cuts, which is the potential's less what the bare slabs gain in DFT. Band edges are the unstrained bulk crystals' in HSE06, plus spin–orbit shifts from r²SCAN in VASP where an element is as heavy as Cu (in a magnet, only with Se, Br, Te or I). They are lined up by the atoms' potentials in each slab's middle, and followed to the interface along any field there. Where a metal's carriers enter r²SCAN's own bands, they are read just behind the relaxed atoms. The crystals were relaxed once beforehand in VASP's r²SCAN+rVV10, and PET-MAD ranked their faces.", "check_against_measurements": {"summary": "The barriers were compared with published measurements on 249 pairs, whatever face was measured and with a pair's two barriers related by its measured gap, and were 0.45 eV off for electrons and 0.53 for holes (root mean square), with the largest misses on wide gaps. Their differences between two substrates under one metal beat predicting none, though for electrons only narrowly without the gaps of over 5 eV, but those between two metals on one substrate didn't: they were 0.44 eV off against 0.38, though 70% of those measured at 0.2 eV or more had the right sign. The works were compared with those of 62 pairs, mostly from liquid drops on ceramics or glass and then raised by 28% (the median by which the solid metals' calculated surface energies exceed their liquids' measured surface tensions), and were 0.76 J/m² too high on average, most of all on nitrides, SiC and diamond, and their differences were worse than predicting none (1.04 against 0.54 J/m²). The dipole is unchecked. Where two metals' barriers were calculated to differ by 0.65 eV or more, the measured difference was typically a third of that, so a ranking of metals is the calculation's, and may not hold in real contacts. The 25 electron barriers that were calculated at 0.6 eV or less, with 1.5 eV or more for holes, were 0.5 eV too low on average. About a fifth of the library was added after this comparison: most of its magnets, ordered alloys and semimetals, every crystal of over 24 atoms, and those with Pr, Nd or a noble gas. Eleven electron barriers with those metals, seven of them Cr's, were then 0.77 eV off, or 0.43 without Cr on BN, which was 2.2 eV too low. Three more were stopped unfinished.", "properties": {"electron barrier": {"bar": "missed, with an error in a change of substrate of 0.63 eV, against a bar of 0.40 and 1.31 for predicting no change", "least_change_taken_as_resolved": "0.65 eV"}, "hole barrier": {"bar": "missed, with an error in a change of substrate of 0.80 eV, against a bar of 0.40 and 1.71 for predicting no change", "least_change_taken_as_resolved": "0.8 eV"}}, "failed": {"a barrier's change between two metals on one substrate": "an error of 0.44 eV, against a bar of 0.40 and 0.38 for predicting no change", "work of separation": "an error in a change of 1.04 J/m², against a bar of 0.45 and 0.54 for predicting no change"}}, "known_limit": "Against measurements of liquid metals on crystals with a gap, this method's works of separation did worse than predicting no change. They are those of ideal, clean faces, and can be many times the measured ones, above all on diamond, SiC and nitrides. Our DFT code often warns that a k-mesh, which is shifted off Γ, lacks the crystal's symmetry. For 107 bulk crystals with that warning, the HSE06 gaps were within 0.1 eV of VASP's. Its effect on the slabs is untested.", "no_result": "LaAs has no gap in HSE06 with spin–orbit coupling.", "run_times": ["r²SCAN+rVV10 potentials and edges of a bulk crystal in our DFT code (2 atoms): 5 s on 16 vCPUs (AMD EPYC).", "HSE06 band edges of a bulk crystal in our DFT code (2 atoms): 5 s on 16 vCPUs (AMD EPYC).", "structure search with the learned potential PET-MAD and D3 (128 atoms): 194 s on 16 vCPUs (AMD EPYC)."]}